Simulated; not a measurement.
{"material": "I4/mcm SrS₂(001) on F-43m GaN(100)", "family": "junctions of semiconductors and insulators", "design": {"substrate": "GaN F-43m", "film": "SrS2", "fit": 1}, "method": "One abrupt interface between two stoichiometric slabs in vacuum, at 0 K, with the film strained to the substrate. Indices are on the axes of each space group's standard setting. Each crystal was relaxed beforehand in r²SCAN+rVV10 in VASP. The learned potential PET-MAD ranked its faces and endings, and with D3 chose the arrangement, and but for magnetic metals and some other magnets set the film's thinning and inner displacements and each slab's far face, which DFT holds as they are. r²SCAN+rVV10 in our DFT code (PAW, 480 eV, dipole correction) relaxed up to 6 Å on each side of the interface, and the same atoms of each slab alone, for up to three pairs of endings. The values are those of the pair with the highest work of separation less the cost of its two cuts, which is the potential's less what the bare slabs gain in DFT. Band edges are those of the unstrained bulk crystals in HSE06, plus any spin–orbit shift from r²SCAN in VASP, lined up by the atoms' potentials in each slab's middle, and followed to the interface along any field there.", "check_against_measurements": {"summary": "The valence offsets were compared with published measurements on 103 pairs, whatever face was measured, and the conduction offsets on 40, many of them derived from measured gaps. They were 0.91 and 0.93 eV off (root mean square). Half of the valence offsets were within 0.38 eV, but 19 missed by over 1 eV, and the worst by 3.9 eV. Sorted afterwards, those with a face that is said to be made neutral by a partly filled plane, or with a warning of a field, did no better than predicting no change, and those with a gap of over 6 eV were about 1.2 eV off. The work and the dipole are unchecked. About a fifth of the library was added after this comparison: most of its magnets, ordered alloys and semimetals, every crystal of over 24 atoms, and those with Pr, Nd or a noble gas.", "properties": {"valence offset": {"bar": "missed, with a mean error in a change of 0.92 eV, against a bar of 0.35 and 1.76 for predicting no change", "least_change_taken_as_resolved": "0.95 eV"}, "conduction offset": {"bar": "missed, with a mean error in a change of 0.70 eV, against a bar of 0.35 and 1.42 for predicting no change", "least_change_taken_as_resolved": "0.95 eV"}}}, "known_limit": "Our DFT code often warns that a k-mesh, which is shifted off Γ, lacks the crystal's symmetry. For 107 bulk crystals with that warning, the HSE06 gaps were within 0.1 eV of VASP's. Its effect on the slabs is untested.", "warnings": ["Nothing tests how far the two crystals would react in time, or whether this interface could be grown. Other faces, endings or oxygen contents can give very different values."], "caution": "Some of these results are doubtful; see the notes after them.", "substrate": {"formula": "GaN", "space_group": "F-43m", "lattice_lengths_A": [4.497, 4.497, 4.497], "face": "(100)", "cells_in_the_ending": 2, "outer_planes_before_relaxing": "N, Ga₂ at 1.1 Å, N₂ at 2.2 Å", "on_the_relaxed_bare_face": "each element's outermost atom lies at a depth of 0.0 Å for N and 1.2 Å for Ga", "hse06_gap_eV": 3.0, "r2scan_rvv10_gap_without_spin_orbit_coupling_eV": 2.14, "spin_orbit_coupling_included": true, "bare_ionisation_energy_eV": 9.23, "bare_electron_affinity_eV": 6.22}, "film": {"formula": "SrS2", "space_group": "I4/mcm", "lattice_lengths_A": [6.103, 6.103, 7.635], "face": "(001)", "cells_in_the_ending": 1, "outer_planes_before_relaxing": "S₂, Sr₂ at 1.9 Å (the cut goes through a plane of S₄, and leaves it partly filled, with S₂)", "on_the_relaxed_bare_face": "each element's outermost atom lies at a depth of 0.0 Å for S and 1.5 Å for Sr", "note": "The lattice lengths are the unstrained crystal's, and the bare levels the strained film's.", "hse06_gap_eV": 2.38, "r2scan_rvv10_gap_without_spin_orbit_coupling_eV": 1.68, "spin_orbit_coupling_included": true, "bare_ionisation_energy_eV": 6.25, "bare_electron_affinity_eV": 3.88}, "fit": "1 cell of SrS₂(001) on 4 of GaN(100), with [100] along [01-1], in 40.4 Å² and 102 atoms; the film is strained by +4.2% and +4.2% in the plane and −2.2% along its normal", "values": {"valence_offset_eV": 1.11, "conduction_offset_eV": 0.49, "work_of_separation_J_per_m2": 3.24, "shortest_distance_across_A": 1.76, "interface_dipole_eV": -1.86, "alignment": "staggered (type II), with the lower conduction edge in GaN and the higher valence edge in SrS₂"}, "standard_errors": {}, "definitions": {"valence_offset_eV": "The film's valence edge less the substrate's.", "conduction_offset_eV": "The film's conduction edge less the substrate's.", "work_of_separation_J_per_m2": "The energy to part the interface into two relaxed slabs, with the film still strained.", "shortest_distance_across_A": "The shortest distance between an atom of the substrate and one of the film.", "interface_dipole_eV": "How far joining raises the film's levels against the substrate's, from where a common vacuum level puts them."}, "search": ["the learned potential PET-MAD, with D3's dispersion, relaxed 32 placings of 2 pairs of endings, and has a work of separation of 3.05 J/m² for this one", "GaN(100) is made neutral by a partly filled outer plane, and ends, before relaxing and in 2 cells of its face, in N, Ga₂ at 1.1 Å, N₂ at 2.2 Å", "SrS₂ ends, before relaxing and in one cell of its face, in S₂, Sr₂ at 1.9 Å (the cut goes through a plane of S₄, and leaves it partly filled, with S₂)"], "other_endings": ["in the same DFT with GaN ending in Ga, N₂ at 1.1 Å, Ga₂ at 2.2 Å, which ranks 1.22 J/m² behind: valence offset +0.99 eV, conduction offset +0.36 eV, dipole +1.80 eV and work of separation 1.66 J/m², with a bare ionisation energy of 5.44 eV for GaN and S–Ga nearest across (its joined cell's furthest atom, of S, moved 2.93 Å; less sure, for a field in a slab, next to no gap in the joined cell, a rearranged joined cell and the start of a reaction or of mixing)"], "bonding": "shortest distance across 1.76 Å (S–N, the film's atom first); contacts within 1.17 times their covalent radii and 0.7 Å of both atoms' shortest: S–N 2.5 per nm² at 1.76 Å, S–Ga 4.9 per nm² at 2.28 Å, Sr–N 2.5 per nm² at 2.31 Å", "structure": {"cell_A": [[0.0, 6.359, 0.0], [-6.359, 0.0, 0.0], [0.0, 0.0, 53.76]], "symbols": "N Ga Ga N N Ga Ga N N Ga Ga N N Ga Ga N N Ga Ga N N Ga Ga N N Ga Ga N N Ga Ga N N Ga Ga N N Ga Ga N N Ga Ga N N Ga Ga N N Ga Ga N N Ga Ga N N Ga Ga N N Ga Ga N N Ga Ga N N Ga Ga N S S Sr Sr S S S S Sr Sr S S S S Sr Sr S S S S Sr Sr S S S S Sr Sr S S", "substrate_atoms": 72, "positions_from_the_learned_potential_A": [[-0.06, 1.59, 7.43], [-3.17, 3.44, 8.64], [-6.35, 2.92, 8.64], [-4.77, 3.18, 9.75], [-1.59, 3.18, 9.75], [-4.75, 1.59, 10.88], [-4.79, 4.77, 10.88], [-0.0, 1.59, 11.99], [-6.36, 4.77, 12.0], [-3.18, 3.18, 13.12], [-0.0, 3.18, 13.12], [-4.77, 3.18, 14.24], [-1.59, 3.18, 14.24], [-1.59, 4.77, 15.37], [-1.59, 1.59, 15.37], [-0.0, 1.59, 16.49], [-0.0, 4.77, 16.49], [-3.18, 3.18, 17.62], [0.0, 3.18, 17.62], [-4.77, 3.18, 18.74], [-1.59, 3.18, 18.74], [-4.77, 1.59, 19.87], [-4.77, 4.77, 19.87], [0.0, 1.59, 20.99], [0.0, 4.77, 20.99], [-3.18, 3.19, 22.1], [-0.0, 3.19, 22.1], [-4.77, 3.2, 23.23], [-1.59, 3.18, 23.23], [-1.59, 4.77, 24.35], [-1.59, 1.58, 24.33], [-6.34, 1.6, 25.42], [-0.04, 4.78, 25.52], [-6.21, 0.05, 26.59], [-0.03, 3.16, 26.59], [-1.6, 2.76, 27.62], [-3.24, 4.77, 7.43], [-6.35, 0.26, 8.64], [-3.17, 6.1, 8.64], [-1.59, 6.36, 9.75], [-4.77, 0.0, 9.75], [-1.57, 4.77, 10.88], [-1.61, 1.59, 10.88], [-3.18, 4.77, 11.99], [-3.18, 1.59, 12.0], [-0.0, 6.36, 13.12], [-3.18, 6.36, 13.12], [-1.59, 6.36, 14.24], [-4.77, 6.36, 14.24], [-4.77, 1.59, 15.37], [-4.77, 4.77, 15.37], [-3.18, 4.77, 16.49], [-3.18, 1.59, 16.49], [0.0, 0.0, 17.62], [-3.18, 0.0, 17.62], [-1.59, 0.0, 18.74], [-4.77, 0.0, 18.74], [-1.59, 4.77, 19.87], [-1.59, 1.59, 19.87], [-3.18, 4.77, 20.99], [-3.18, 1.59, 20.99], [-0.0, 6.35, 22.1], [-3.18, 6.35, 22.1], [-1.59, 6.35, 23.23], [-4.77, 6.34, 23.23], [-4.77, 1.59, 24.3], [-4.77, 4.77, 24.38], [-3.14, 4.77, 25.52], [-3.2, 1.57, 25.41], [-3.17, 3.13, 26.55], [-3.32, 0.04, 26.61], [-4.77, 6.27, 27.73], [-3.07, 1.35, 46.33], [-1.59, 6.23, 46.33], [-5.51, 0.6, 44.82], [-2.33, 3.79, 44.82], [-6.26, 4.54, 43.03], [-4.76, 3.04, 43.04], [-3.08, 6.22, 42.88], [-1.58, 1.36, 42.88], [-2.33, 3.79, 41.07], [-5.51, 0.61, 41.07], [-3.08, 1.36, 39.21], [-1.58, 6.22, 39.21], [-6.26, 3.04, 39.21], [-4.76, 4.54, 39.21], [-5.51, 0.61, 37.34], [-2.33, 3.79, 37.34], [-6.26, 4.54, 35.47], [-4.76, 3.04, 35.47], [-3.08, 6.22, 35.47], [-1.58, 1.36, 35.47], [-2.33, 3.79, 33.6], [-5.51, 0.61, 33.6], [-3.04, 1.35, 31.74], [-1.58, 6.17, 31.69], [-6.28, 3.06, 31.73], [-4.75, 4.53, 31.75], [-5.4, 0.65, 29.86], [-2.38, 3.7, 29.88], [-4.77, 3.16, 28.19], [-1.59, 1.08, 28.09]], "relaxed_positions_A": [[-0.06, 1.59, 7.43], [-3.17, 3.44, 8.64], [-6.35, 2.92, 8.64], [-4.77, 3.18, 9.75], [-1.59, 3.18, 9.75], [-4.75, 1.59, 10.88], [-4.79, 4.77, 10.88], [-0.0, 1.59, 11.99], [-6.36, 4.77, 12.0], [-3.18, 3.18, 13.12], [0.0, 3.18, 13.12], [-4.77, 3.18, 14.24], [-1.59, 3.18, 14.24], [-1.59, 4.77, 15.37], [-1.59, 1.59, 15.37], [0.0, 1.59, 16.49], [0.0, 4.77, 16.49], [-3.18, 3.18, 17.62], [0.0, 3.18, 17.62], [-4.77, 3.18, 18.74], [-1.59, 3.18, 18.74], [-4.77, 1.59, 19.87], [-4.77, 4.77, 19.87], [0.0, 1.59, 20.99], [0.0, 4.77, 20.99], [-3.18, 3.19, 22.11], [-0.0, 3.19, 22.11], [-4.77, 3.2, 23.23], [-1.59, 3.18, 23.23], [-1.59, 4.77, 24.36], [-1.59, 1.59, 24.34], [-6.34, 1.61, 25.42], [-0.04, 4.77, 25.52], [-6.2, 0.06, 26.6], [-0.02, 3.16, 26.6], [-1.6, 2.77, 27.63], [-3.24, 4.77, 7.43], [-6.35, 0.26, 8.64], [-3.17, 6.1, 8.64], [-1.59, 6.36, 9.75], [-4.77, 0.0, 9.75], [-1.57, 4.77, 10.88], [-1.61, 1.59, 10.88], [-3.18, 4.77, 11.99], [-3.18, 1.59, 12.0], [0.0, 6.36, 13.12], [-3.18, 6.36, 13.12], [-1.59, 6.36, 14.24], [-4.77, 6.36, 14.24], [-4.77, 1.59, 15.37], [-4.77, 4.77, 15.37], [-3.18, 4.77, 16.49], [-3.18, 1.59, 16.49], [0.0, 0.0, 17.62], [-3.18, 0.0, 17.62], [-1.59, 0.0, 18.74], [-4.77, 0.0, 18.74], [-1.59, 4.77, 19.87], [-1.59, 1.59, 19.87], [-3.18, 4.77, 20.99], [-3.18, 1.59, 20.99], [-0.0, 6.35, 22.11], [-3.18, 6.35, 22.11], [-1.59, 6.35, 23.23], [-4.77, 6.34, 23.23], [-4.77, 1.59, 24.3], [-4.77, 4.77, 24.39], [-3.14, 4.77, 25.52], [-3.2, 1.58, 25.41], [-3.18, 3.13, 26.57], [-3.34, 0.05, 26.62], [-4.77, 6.27, 27.73], [-3.06, 1.36, 46.32], [-1.58, 6.24, 46.32], [-5.5, 0.62, 44.82], [-2.32, 3.8, 44.81], [-6.25, 4.55, 43.02], [-4.75, 3.05, 43.03], [-3.07, 6.23, 42.87], [-1.57, 1.37, 42.87], [-2.32, 3.8, 41.06], [-5.5, 0.62, 41.06], [-3.07, 1.37, 39.2], [-1.57, 6.23, 39.2], [-6.25, 3.05, 39.2], [-4.75, 4.55, 39.2], [-5.5, 0.62, 37.33], [-2.32, 3.8, 37.33], [-6.25, 4.55, 35.46], [-4.75, 3.05, 35.46], [-3.07, 6.23, 35.46], [-1.57, 1.37, 35.46], [-2.32, 3.8, 33.59], [-5.5, 0.62, 33.59], [-3.02, 1.37, 31.75], [-1.57, 6.17, 31.69], [-6.27, 3.08, 31.74], [-4.73, 4.54, 31.77], [-5.37, 0.67, 29.83], [-2.38, 3.71, 29.88], [-4.77, 3.16, 28.21], [-1.6, 1.07, 28.09]], "largest_force_eV_per_A": 0.047}, "notes_on_the_results": {"warnings": ["Alone, the slab of GaN has states deep in its gap, as a face that isn't fully reconstructed does. Its bare levels, the dipole and the work may therefore be far from a real surface's, and so may the line-up where the crystals hardly bond.", "In the slab of SrS₂, the elements' potentials have shifted from the bulk's by amounts that differ by 0.32 eV, and their mean places its edges.", "SrS₂'s bare levels, and so the dipole, are those of its partly filled plane, and may be far from a real surface's. So may the line-up, where the crystals hardly bond.", "The joined cell has rearranged, moving an atom of S in SrS₂ by 3.5 Å, and another search could end elsewhere.", "The crystals have begun to react or mix, and the values include that. These atoms have lost at least half of their shortest bonds to their own crystal, and are bonded to the other: 1 S of SrS₂ (from S to Ga) and 1 S of SrS₂ (from S to N)."]}, "run_times": ["structure search with the learned potential PET-MAD and D3 (102 atoms): 267 s on 16 vCPUs (AMD EPYC).", "r²SCAN+rVV10 potentials and edges of a bulk crystal in our DFT code, 2 runs (2 to 6 atoms): 5 to 6 s each on 16 vCPUs (AMD EPYC).", "HSE06 band edges of a bulk crystal in our DFT code, 2 runs (2 to 6 atoms): 4 to 10 s each on 16 vCPUs (AMD EPYC).", "r²SCAN+rVV10 relaxation of a slab in our DFT code, 5 runs (30 to 102 atoms): 55 to 882 s each on 16 vCPUs (AMD EPYC, Intel Xeon).", "r²SCAN+rVV10 single point of a slab in our DFT code, 5 runs (30 to 102 atoms): 34 to 205 s each on 16 vCPUs (Intel Xeon)."]}